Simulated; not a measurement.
{"formula": "NbNiPt2", "space_group": "Pmmn", "property": "Bader charges", "method": {"name": "r²SCAN, with Bader's analysis of the density", "program": "our DFT code", "known_error": "In our tests on over 100 crystals, our DFT code's and VASP's mean charges of an element differed by 0.01 e in the median, and by about 0.3 e at most, in perchlorates, where our DFT code's match a calculation with all the electrons."}, "notes": ["A Bader charge is not an oxidation state: in a salt it's usually smaller, and in an alloy it also counts how the atoms share the space.", "Our own script averages the atoms' charges, and gives any maximum of the density on a bond between two like atoms of a non-metal or metalloid to those atoms.", "Electrons between the atoms, as in an electride, count as an atom's unless the density has a maximum there.", "The values leave out spin–orbit coupling."], "structure": {"origin_choice": 2, "cell": {"a": 4.441, "b": 5.436, "c": 4.812}, "sites": [["Nb", "2a", 0.25, 0.25, 0.1521], ["Ni", "2b", 0.25, 0.75, 0.1682], ["Pt", "4e", 0.25, 0.4989, 0.6743]], "relaxed_in": "r²SCAN", "starting_structure": "a guess, made by putting other elements into another crystal's structure, and relaxing or resizing it with learned potentials"}, "values": {"mean_charges_e": {"Nb": 1.62, "Ni": 0.0, "Pt": -0.81}, "mean_basin_volumes_Å3": {"Nb": 11.7, "Ni": 11.1, "Pt": 17.6}}, "ground_state": {"method": "r²SCAN", "program": "our DFT code", "energy_above_hull_meV_per_atom": 0, "magnetic_order": "none"}, "run_times": {"this_property": ["Our DFT code, r²SCAN single point with Bader charges (8 atoms, 784 k-points): 37 s on 4 vCPUs (AMD EPYC)."]}}